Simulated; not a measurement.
{"film": "amorphous Ga₂O₃", "defect": "an oxygen vacancy", "series": "Oxygen vacancies in amorphous Ga₂O₃, from site to site", "method": "Plane-wave PAW DFT in our DFT code, at the one k-point (¼, ¼, ¼) and at the film's own fixed lattice. r²SCAN found the structures, with the middle of a smooth cutoff at 330 eV in the searches and then at 540 eV. HSE06, DD-PBE0 and HISS are single points at those structures, at 510 eV. DD-PBE0 has 1/ε∞ = 0.307 of exact exchange, by the film's calculated ε∞, and HISS is a double range-separated hybrid. An even number of electrons was relaxed without spin, and then tested for a lower magnetic state in r²SCAN, but in the hybrids only at saddles with a narrow gap. \"HSE06, relaxed\" is no single point, but has each structure converged again in HSE06. At each charge DFT relaxed starting structures about the site, and for a full shell that stayed there a learned potential proposed more. The lowest form at the site was taken, which needn't be the lowest in the cell. Where hops were searched, it then settled, step by step, into any lower minimum that it reaches with its electrons kept, either over less than 0.2 eV or, if that minimum is no hop away, by a way no higher than its lowest hop. Values are for the settled form unless they say otherwise. A vacancy lies at that O site of the perfect film which is left over when all O are matched to those by the least movement, so it can move while trapped electrons stay on some of the same metals. An ionised one often settles at another site, and its main level then includes that move. Annealing, which wasn't done, would let an ionised one find lower sites and the glass close up further about it, and so raise its levels. A hop moves an O or H by over 1.5 Å to another site, or changes what an H is bonded to. It keeps any trapped electrons at every minimum and saddle on its way, and in r²SCAN has a barrier back of at least 0.15 eV. Its barrier is r²SCAN's highest saddle over the start, with no zero-point energy or correction for images. Where it has several, those within 0.1 eV of that one were tested too, and some lower ones, as where its prefactor is large. Its rate adds the waiting time over any of them that lengthens the wait by a quarter or more in some method. An untested one may still be the slowest. A rate is along that one way, and counts no time in any minimum but the start. A hop's end may fall further. A single hop may be undone, so these aren't the activation energies of diffusion. Climbing-image nudged elastic bands (NEBs) ran towards the likeliest neighbouring minima. A saddle was sought at each hump, and any that converged was relaxed down both sides, until saddles, or NEBs with no hump, joined the two ends, or a few rounds had run. The lowest hops found are given, with each sort of end in turn. Rates are from harmonic transition-state theory with quantum modes and no thermal expansion, times Skodje and Truhlar's tunnelling factor for a parabolic barrier. A prefactor is one saddle's rate divided by exp(−barrier/kT), so it includes the zero-point energy, which the barrier leaves out. Every method's rate has r²SCAN's prefactor, in which any other mode within 15 cm⁻¹ of zero counts as 15. The modes are the whole cell's, at the lower cutoff. Structures and charges are r²SCAN's. In, Ga and Zn count as bonded to O within 2.65, 2.35 and 2.5 Å, and to H within 2.45, 2.2 and 2.25. A bond to O is broken or made if it passes that by 0.15 Å on both sides. Coordinates are in Å from the O, the vacant site, the H or the middle of two H.", "film's_making": "The film is modelled by 8 cubic, periodic and stoichiometric cells of 180 atoms, with no surface and no hydrogen of their own. A learned potential cooled each from a melt, at 10 K/ps from 1,900 to 700 K, at no pressure. r²SCAN relaxed the cells to zero pressure, though a cube keeps a shear stress of about 1 GPa, and aged them: it put a vacancy (neutral, and +2) or a proton at each O, or a hydride beside each metal atom, relaxed, undid that and relaxed again, and kept any form that was over 0.04 eV lower with no O–O or metal–metal bond. A wider search can still find lower ones. A sputtered or ALD film isn't made so, and its structure may differ.", "known_errors": "At 34 sites r²SCAN's search was repeated with twice the effort and another seed. Of their 50 lowest barriers, 37 stayed within 0.05 eV. The rest moved by a median of 24%, and three several-fold, mostly as the defect began in another form. At the full cutoff and with opposite finite differences, 12 hops' r²SCAN prefactors moved by 0.08 of a decade (root mean square; 20%), but the harmonic approximation itself wasn't tested. Converged again in cells eight times as large, in r²SCAN at the lower cutoff, 61 barriers moved by 0.10 eV (root mean square; 12% of their mean), and most where the defect rearranges the film widely. Nine more had saddles whose filled level lay over r²SCAN's conduction edge or within 0.3 eV of it, and at least four of those ionised. Even with their electrons kept at the defect, the nine fell by 25% on average (17% in HSE06 at those structures), and two by over 75%. At the same structures, 31 r²SCAN barriers differed in VASP by 0.05 eV (root mean square; 6%). Against the RPA at the same structures, 36 barriers of defects with H were on average 12% lower in r²SCAN, and 7 to 8% in HSE06 and DD-PBE0, while HISS's scattered by 12%. For 24 of bare vacancies, the root mean square difference was 5% in HSE06 and DD-PBE0, 10% in r²SCAN and 14% in HISS. ", "lab_check": "We found no measured barrier or rate that is known to be this defect's, so these values are unchecked. Models of films' anneals and transistors' drift that were built on like calculations have missed their tests against measurements.", "cell": {"atoms": "Ga72 O108", "side_Å": 12.96, "film's_density_g/cm³": 5.26}, "site": "cell 8, site 83 (Ga3), an O that was chosen at random, apart from its cell's others", "charges": [{"charge": "+2", "start": {"vacant_O_site_in_the_perfect_film": {"its_metals_(and_how_many_O_each_has)": "Ga at 1.82 Å (4 O), Ga at 1.91 Å (5 O), Ga at 1.95 Å (5 O)", "Bader_charge_e": -1.34, "electron's_potential_energy_over_the_mean_at_O_eV": 0.39}}, "search": "13 relaxations at neighbouring places, 20 NEBs and 17 saddles", "hops": [{"hop": "the vacancy moves", "saddles_on_the_way": 2, "film's_change": {"furthest_move": "O by 2.52 Å", "move_over_0.5_Å": "4 O and 3 Ga", "bonds_broken": "5 Ga–O", "bonds_made": "4 Ga–O"}, "saddle": {"its_unstable_mode_moves_most": "O", "moving_O's_metals": "Ga at 1.77 Å (4 O), Ga at 1.89 Å (5 O)", "atoms_within_3.5_Å_of_the_moving_O_xyz": "O 0.00 0.00 0.00; Ga -0.94 0.32 1.47; Ga -0.41 -0.25 -1.83; O 0.67 -1.77 -1.65; O 1.31 1.23 -2.03; Ga 2.42 1.33 -0.58; O 0.43 0.17 2.80; Ga 0.49 -2.86 -0.20; O -2.11 1.71 1.33; O -1.18 1.32 -2.46; O -1.93 -1.17 2.05; Ga 1.65 -1.18 2.55; O 1.50 -2.60 1.31; O -1.37 -3.20 -0.10", "imaginary_wavenumber_cm⁻¹": 92}, "end": {"metals_about_the_emptied_site": "Ga3"}, "end_over_the_start_eV": {"r²SCAN": 0.22, "HSE06": 0.1, "DD-PBE0": -0.03, "HISS": -0.22, "HSE06, relaxed": 0.11}, "barrier_eV": {"r²SCAN": 0.91, "HSE06": 0.85, "DD-PBE0": 0.78, "HISS": 0.68, "HSE06, relaxed": 0.85}, "barrier's_range_across_methods": {"eV": 0.23, "percent_of_their_mean": 28}, "zero-point_change_eV": 0.05, "rates": {"100 °C": {"prefactor_THz": 2.3, "log10_of_the_rate_per_second": {"r²SCAN": 0.1, "HSE06": 0.9, "DD-PBE0": 1.8, "HISS": 3.2, "HSE06, relaxed": 0.9}, "range_in_decades": 3.1}, "250 °C": {"prefactor_THz": 3.4, "log10_of_the_rate_per_second": {"r²SCAN": 3.8, "HSE06": 4.4, "DD-PBE0": 5.0, "HISS": 6.0, "HSE06, relaxed": 4.4}, "range_in_decades": 2.2}, "400 °C": {"prefactor_THz": 4.1, "log10_of_the_rate_per_second": {"r²SCAN": 5.8, "HSE06": 6.3, "DD-PBE0": 6.7, "HISS": 7.5, "HSE06, relaxed": 6.3}, "range_in_decades": 1.7}}}, {"hop": "the vacancy moves", "saddles_on_the_way": 1, "film's_change": {"furthest_move": "O by 2.12 Å", "move_over_0.5_Å": "2 O and 2 Ga", "bonds_broken": "3 Ga–O", "bonds_made": "3 Ga–O"}, "saddle": {"its_unstable_mode_moves_most": "Ga", "moving_O's_metals": "Ga at 1.89 Å (5 O), Ga at 1.92 Å (4 O)", "atoms_within_3.5_Å_of_the_moving_O_xyz": "O 0.00 0.00 0.00; Ga 0.95 -0.20 1.63; Ga 0.79 -0.71 -1.60; Ga -2.25 1.45 0.14; O -0.17 -1.79 2.07; O 0.39 0.77 -2.70; O 2.73 -0.42 0.93; O 0.50 1.27 2.76; O -0.56 -1.57 -2.73; Ga -1.08 -2.90 0.89; O 2.04 -2.16 -1.40; O -2.65 0.13 -1.98; O -2.62 -2.11 0.23; O 2.79 0.67 -1.86; Ga -0.02 2.84 2.02", "imaginary_wavenumber_cm⁻¹": 73}, "end": {"metals_about_the_emptied_site": "Ga3"}, "end_over_the_start_eV": {"r²SCAN": 0.85, "HSE06": 0.87, "DD-PBE0": 0.84, "HISS": 0.77, "HSE06, relaxed": 0.86}, "barrier_eV": {"r²SCAN": 1.33, "HSE06": 1.43, "DD-PBE0": 1.5, "HISS": 1.58, "HSE06, relaxed": 1.43}, "barrier's_range_across_methods": {"eV": 0.25, "percent_of_their_mean": 17}, "zero-point_change_eV": -0.05, "rates": {"100 °C": {"prefactor_THz": 230.0, "log10_of_the_rate_per_second": {"r²SCAN": -3.6, "HSE06": -5.0, "DD-PBE0": -5.9, "HISS": -7.0, "HSE06, relaxed": -4.9}, "range_in_decades": 3.4}, "250 °C": {"prefactor_THz": 200.0, "log10_of_the_rate_per_second": {"r²SCAN": 1.5, "HSE06": 0.5, "DD-PBE0": -0.2, "HISS": -0.9, "HSE06, relaxed": 0.5}, "range_in_decades": 2.4}, "400 °C": {"prefactor_THz": 190.0, "log10_of_the_rate_per_second": {"r²SCAN": 4.3, "HSE06": 3.6, "DD-PBE0": 3.0, "HISS": 2.4, "HSE06, relaxed": 3.6}, "range_in_decades": 1.9}}}, {"hop": "the vacancy moves", "saddles_on_the_way": 2, "film's_change": {"furthest_move": "O by 2.74 Å", "move_over_0.5_Å": "9 O and 5 Ga", "bonds_broken": "7 Ga–O", "bonds_made": "6 Ga–O"}, "saddle": {"its_unstable_mode_moves_most": "O", "moving_O's_metals": "Ga at 1.86 Å (4 O), Ga at 1.91 Å (5 O)", "atoms_within_3.5_Å_of_the_moving_O_xyz": "O 0.00 0.00 0.00; Ga 1.61 0.90 -0.26; Ga -0.40 -0.92 1.63; O -2.22 -0.37 1.44; Ga -2.65 0.31 -0.24; O 0.99 -2.18 1.37; Ga -0.72 -1.82 -2.00; O 1.03 2.22 -1.43; O 2.77 -0.56 -0.37; O -2.31 -1.13 -1.43; O -2.15 1.78 -1.16; O 0.29 0.11 3.10; Ga -0.64 2.16 -2.17; O 2.53 1.58 1.30; O 0.39 -3.09 -1.44; Ga 1.35 1.60 2.74; Ga 2.75 -1.83 1.00", "imaginary_wavenumber_cm⁻¹": 75}, "end": {"metals_about_the_emptied_site": "Ga3"}, "end_over_the_start_eV": {"r²SCAN": 1.0, "HSE06": 0.79, "DD-PBE0": 0.66, "HISS": 0.44, "HSE06, relaxed": 0.8}, "barrier_eV": {"r²SCAN": 1.5, "HSE06": 1.37, "DD-PBE0": 1.28, "HISS": 1.08, "HSE06, relaxed": 1.37}, "barrier's_range_across_methods": {"eV": 0.43, "percent_of_their_mean": 32}, "zero-point_change_eV": 0.08, "rates": {"100 °C": {"prefactor_THz": 1.2, "log10_of_the_rate_per_second": {"r²SCAN": -8.2, "HSE06": -6.4, "DD-PBE0": -5.2, "HISS": -2.5, "HSE06, relaxed": -6.5}, "range_in_decades": 5.7}, "250 °C": {"prefactor_THz": 2.0, "log10_of_the_rate_per_second": {"r²SCAN": -2.2, "HSE06": -0.9, "DD-PBE0": 0.0, "HISS": 1.9, "HSE06, relaxed": -0.9}, "range_in_decades": 4.1}, "400 °C": {"prefactor_THz": 2.6, "log10_of_the_rate_per_second": {"r²SCAN": 1.2, "HSE06": 2.2, "DD-PBE0": 2.8, "HISS": 4.3, "HSE06, relaxed": 2.1}, "range_in_decades": 3.2}}}]}, {"charge": "0", "start": {"vacant_O_site_in_the_perfect_film": {"its_metals_(and_how_many_O_each_has)": "Ga at 1.82 Å (4 O), Ga at 1.91 Å (5 O), Ga at 1.95 Å (5 O)", "Bader_charge_e": -1.34, "electron's_potential_energy_over_the_mean_at_O_eV": 0.39}, "trapped_electrons": {"of_the_highest_filled_level": "Ga with 3 O has 20% (and gains 0.64 e), Ga with 3 O has 18% (and gains 0.62 e)", "closest_of_those_metals": "Ga–Ga at 2.43 Å, against 3.26 in the perfect film"}}, "search": "14 relaxations at neighbouring places, 21 NEBs and 16 saddles", "ionising": "It can give electrons to the conduction band. In r²SCAN the lowest such way found has its top 1.03 eV over the start. That is only an upper bound, and has no rate, since the band lies well over its true edge at this k-point. That way is lower than any hop that was found at this charge, so in r²SCAN it would probably ionise first.", "hops": [{"hop": "the vacancy moves", "saddles_on_the_way": 1, "film's_change": {"furthest_move": "O by 1.88 Å", "move_over_0.5_Å": "2 O and 1 Ga", "bonds_broken": "1 Ga–O", "bonds_made": "2 Ga–O"}, "saddle": {"its_unstable_mode_moves_most": "O", "moving_O's_metals": "Ga at 1.81 Å (4 O), Ga at 1.81 Å (4 O)", "atoms_within_3.5_Å_of_the_moving_O_xyz": "O 0.00 0.00 0.00; Ga -1.17 -1.32 -0.37; Ga 0.92 1.55 0.21; Ga -0.97 -0.18 2.43; O 0.07 -2.35 -1.33; Ga 0.62 0.62 -2.61; O -0.41 2.83 0.10; O 1.79 1.17 1.93; O -2.77 -0.52 -0.91; Ga 1.89 -1.93 -1.28; O 2.67 1.32 -0.42; Ga 3.13 0.02 1.20; O 2.00 -0.65 -2.62; O -1.60 -2.94 0.42; O 2.99 -1.58 0.13", "imaginary_wavenumber_cm⁻¹": 391}, "end": {"trapped_electrons": {"of_the_highest_filled_level": "Ga with 3 O has 25% (and gains 0.73 e), Ga with 4 O has 18% (and gains 0.50 e)", "closest_of_those_metals": "Ga–Ga at 2.51 Å, against 3.16 in the perfect film"}, "metals_about_the_emptied_site": "Ga3"}, "end_over_the_start_eV": {"r²SCAN": -0.22, "HSE06": -0.26, "DD-PBE0": -0.3, "HISS": -0.34, "HSE06, relaxed": -0.26}, "barrier_eV": {"r²SCAN": 2.33, "HSE06": 2.55, "DD-PBE0": 2.68, "HISS": 2.88, "HSE06, relaxed": 2.56}, "barrier's_range_across_methods": {"eV": 0.55, "percent_of_their_mean": 21}, "zero-point_change_eV": -0.04, "rates": {"100 °C": {"prefactor_THz": 65.0, "log10_of_the_rate_per_second": {"r²SCAN": -17.7, "HSE06": -20.6, "DD-PBE0": -22.4, "HISS": -25.1, "HSE06, relaxed": -20.7}, "range_in_decades": 7.4}, "250 °C": {"prefactor_THz": 58.0, "log10_of_the_rate_per_second": {"r²SCAN": -8.7, "HSE06": -10.8, "DD-PBE0": -12.1, "HISS": -14.0, "HSE06, relaxed": -10.9}, "range_in_decades": 5.3}, "400 °C": {"prefactor_THz": 55.0, "log10_of_the_rate_per_second": {"r²SCAN": -3.7, "HSE06": -5.3, "DD-PBE0": -6.3, "HISS": -7.8, "HSE06, relaxed": -5.4}, "range_in_decades": 4.1}}, "notes": ["At the saddle, in HSE06, DD-PBE0 and HISS, two electrons are unpaired, though the structure was found without spin."]}], "notes": ["Its first way out only rearranged the O about it, while its electrons stayed on the same two metals. The search went on past such minima, and counted them as its own site."]}], "note_on_the_runs": "A run of rough relaxations has up to four, with the time of all and the steps of the longest.", "run_times": ["rough r²SCAN relaxations of a search, in our DFT code, 8 runs (179 atoms): 155 to 562 s each on 8 vCPUs (AMD EPYC).", "rough r²SCAN bands, with their saddles and descents, in our DFT code, 40 runs (179 atoms): 139 to 2,164 s each on 8 vCPUs (AMD EPYC).", "r²SCAN saddle search and single point, in our DFT code, 5 runs (179 atoms): 345 to 1,978 s each on 8 vCPUs (AMD EPYC, Intel Xeon).", "single points in HSE06, DD-PBE0, HISS, with the search for lower states, in our DFT code, 6 runs (179 atoms): 42 to 49 s each on one H200.", "HSE06 saddle search and single point, in our DFT code, 3 runs (179 atoms): 31 to 41 s each on one H200.", "r²SCAN relaxation and single point, in our DFT code, 4 runs (179 atoms): 271 to 307 s each on 8 vCPUs (AMD EPYC, Intel Xeon).", "HSE06 relaxation and single point, in our DFT code, 3 runs (179 atoms): 23 to 25 s each on one H200.", "the whole cell's rough r²SCAN force constants, by finite differences, in our DFT code, 5 runs (179 atoms): 182 to 214 s each on one H200.", "rough r²SCAN bands, with their saddles and descents, in our DFT code (179 atoms): 18 s on one H100.", "single points in HSE06, DD-PBE0, HISS, with the search for lower states, in our DFT code, 2 runs (179 atoms): 36 to 296 s each on one H100.", "HSE06 saddle search and single point, in our DFT code (179 atoms): 31 s on one H100.", "HSE06 relaxation and single point, in our DFT code (179 atoms): 29 s on one H100.", "the whole cell's rough r²SCAN force constants, by finite differences, in our DFT code (179 atoms): 228 s on one H100."]}